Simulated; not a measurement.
{"property": "ideal strength", "host": "C", "load": {"sort": "shear", "plane": [1, 1, 1], "direction": [1, 1, -2]}, "guest": "Bi", "site": "C", "cells": 8, "method": "r²SCAN in VASP 6.6.1 (a patched build), with plane waves and PAW.", "no_result": "With no load, a small shake lowered the cell by 12.57 eV and broke many of the host's own bonds, so the host's structure doesn't survive this much of the guest.", "run_times": ["r²SCAN relaxation of the crystal, in VASP (2 atoms): 60 s on 16 vCPUs (AMD EPYC).", "r²SCAN relaxations of the crystal with its guest, in VASP (16 atoms): 5,468 s on 32 vCPUs (AMD EPYC)."]}